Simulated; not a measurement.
{"formula": "CeCm5N6", "space_group": "C2/m", "property": "orbital make-up of the electronic states", "method": {"name": "r²SCAN, with Löwdin's projections of the states", "program": "our DFT code", "known_error": "In our tests on 61 crystals, our DFT code and VASP agreed within 0.05 eV on a centre and 1 point on a share nine times in ten, but another choice of orbitals often changes a share by 10 to 60% of itself, and typically moves a centre by 0.1 eV, or by 0.3 for an early metal's d and 0.7 for a metal's p."}, "notes": ["Our DFT code projects the states on free atoms' orbitals, made orthogonal by Löwdin's method, and our own script averages over energy, so counts and shares are approximate.", "A shell's centre is the mean energy of the middle 80% of its filled states, over all its element's atoms, and its marks are the means around their 10% and 90% points. Its count includes its share of the bonds, so a formally empty shell has one too.", "What a shell has below the lowest energy that is counted, as in the 2s bands of N, O and F, is left out, so its count can be short.", "Energies are from the Fermi level, and states are counted down to −12 eV. A shell may have gaps between its marks, so its centre is a mean and needn't be a level. Weight in a distant band can pull a mark far out, and the centre too.", "In reality the 5f states of Cm are much changed by spin–orbit coupling and by correlation, which are left out, so their figures are only a rough guide.", "Densities of states are of both spins, and are converged to about 5%, except beside narrow peaks and in dips. Those at the Fermi level are averaged over about 0.1 eV, so beside a steep edge they take in its tail.", "The rest of the states lies in shells that aren't named, such as most elements' outer s, or in no orbital, as between the atoms. Most metals' empty p shells aren't projected on, so their neighbours' counts and shares take in part of that weight.", "The d shells of Ce and Cm are wide enough to take in part of the neighbours' states, so their weight in the filled states and at the Fermi level can be too high.", "These states are calculated without spin–orbit coupling, which would split Ce 4f.", "The remaining notes are on the crystal's structure and ground state.", "Nearly all the compounds of Cm from which the hull is built are copies of like elements' compounds, so a missing competing phase is likelier than usual.", "r²SCAN leaves the 4f electron of trivalent Ce at the Fermi level, which can make an insulator a metal. A partly filled 4f shell has several states in r²SCAN, and a calculation can end in one that is up to 0.1 eV per atom above the lowest.", "r²SCAN can choose the wrong magnetic order in a metal."], "values": {"filled_shells": {"Ce 5d": {"electrons_per_atom": 1.7, "centre_eV": -3.06, "lower_mark_eV": -4.7, "upper_mark_eV": -1.3}, "Ce 4f": {"electrons_per_atom": 0.9, "centre_eV": -1.65, "lower_mark_eV": -3.5, "upper_mark_eV": -0.1}, "Cm 6d": {"electrons_per_atom": 1.5, "centre_eV": -2.92, "lower_mark_eV": -4.6, "upper_mark_eV": -1.2}, "Cm 5f": {"electrons_per_atom": 7.1, "centre_eV": -2.87, "lower_mark_eV": -3.6, "upper_mark_eV": -2.1}, "N 2p": {"electrons_per_atom": 4.0, "centre_eV": -2.99, "lower_mark_eV": -4.4, "upper_mark_eV": -1.7}}, "states_at_the_fermi_level_per_eV_per_atom": 0.24, "mean_states_per_eV_per_atom_in_ranges_from_the_fermi_level": {"−1.5 to 0 eV": 0.25, "−0.3 to 0 eV": 0.15, "0 to 0.3 eV": 0.38, "0 to 1.5 eV": 0.97}, "shares_at_the_fermi_level_percent": {"Ce 4f": 51, "Cm 6d": 31, "Cm 5f": 6, "N 2p": 6, "Ce 5d": 4, "the rest": 1}, "states_at_the_fermi_level_per_eV_per_atom_of_its_element": {"Ce 5d": 0.12, "Ce 4f": 1.46, "Cm 6d": 0.18, "Cm 5f": 0.036, "N 2p": 0.03}}, "structure": {"cell": {"a": 6.161, "b": 10.67, "c": 6.171, "beta": 109.43}, "sites": [["Ce", "2a", 0, 0, 0], ["Cm", "2d", 0, 0.5, 0.5], ["Cm", "4g", 0, 0.3335, 0], ["Cm", "4h", 0, 0.167, 0.5], ["N", "4i", 0.2452, 0, 0.7535], ["N", "8j", 0.2461, 0.1637, 0.2471]], "relaxed_in": "r²SCAN", "starting_structure": "a guess, made by putting other elements into another crystal's structure, with its cell estimated from like compounds, by learned potentials and a fit to DFT's volumes"}, "ground_state": {"method": "r²SCAN", "program": "our DFT code", "energy_above_hull_meV_per_atom": 0, "magnetic_order": "antiferromagnetic"}, "notes_on_the_results": {"notes": ["Within 1.5 eV of the Fermi level the density of states, per eV and atom and averaged over about 0.1 eV, is highest (2.44) at +0.70 eV. It stays above half of that from +0.43 to +0.88 eV. Within 1.5 eV of the Fermi level it is lowest (0.031) at −0.80 eV."]}, "run_times": {"this_property": ["Our DFT code, r²SCAN single point with density of states (24 atoms, 147 k-points, 1,014-point k-mesh for the density of states, spin-polarised): 27 min on 16 vCPUs (Intel Xeon)."]}}